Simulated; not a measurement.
{"property": "energy of a planar fault", "host": "BeTe", "host_structure": "zinc-blende", "fault": "antiphase boundary on (1 1 2)", "series": ["The antiphase boundary on (1 1 2) in zinc-blende crystals", "Planar faults in zinc-blende BeTe"], "definition": "The energy is the excess over the perfect crystal, for each unit of the fault's area. The two elements change places across the boundary, so that as built like atoms bond, as many of each. The cell's two boundaries aren't equivalent, and the energy is their mean.", "method": "r²SCAN, with plane waves and PAW, in a periodic cell with no vacuum. The learned potential PET-MAD relaxed 4 shaken starts. None of those settled as this fault. r²SCAN relaxed the ideal structure, with the atoms and the cell's third vector free. No atom was added or removed.", "known_errors": "Boundaries of this sort haven't been checked against measurements. Cells half as long again moved 14 faults' energies by 1.2 mJ/m² (0.5%) on average, and at most by 9 (2.5%). A search with about three times the starts changed none of 19 boundaries drawn at random.", "fault_energy_mJ_per_m2": null, "no_result": "It isn't stable in r²SCAN in this cell: it slid to another structure, or to the perfect crystal.", "starts_on_the_coarser_mesh_r2SCAN": [{"start": "the ideal structure", "atoms": 104, "energy_mJ_per_m2": 953, "sideways_move_from_the_ideal_ang": 2.95, "ended": "as another structure"}], "perfect_crystal_r2SCAN": {"space_group": "F-43m (216)", "unstrained_cell_to_which_the_indices_refer": {"a_ang": 5.658, "b_ang": 5.658, "c_ang": 5.658, "alpha": 90.0, "beta": 90.0, "gamma": 90.0}, "bulk_modulus_at_fixed_shape_and_sites_GPa": 59, "unstrained_gap_eV": 2.38, "atoms": [{"element": "Be", "neighbours_ang": "4 Te at 2.450", "bader_charge_e": 1.56}, {"element": "Te", "neighbours_ang": "4 Be at 2.450", "bader_charge_e": -1.56}]}, "run_times": ["r²SCAN relaxation of the perfect crystal, in the DFT code (2 atoms): 7 s on 8 vCPUs (AMD EPYC).", "a search of a boundary's structures on the learned potential PET-MAD (104 atoms): 52 s on 16 vCPUs (Intel Xeon).", "r²SCAN relaxation of a fault, with single points of it and of the perfect crystal, in the DFT code (104 atoms): 3,966 s on 16 vCPUs (Intel Xeon)."]}